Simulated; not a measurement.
{"formula": "InAsS3", "space_group": "Pnma", "property": "effective masses", "method": {"name": "r²SCAN+rVV10 without spin–orbit coupling or phonons, as the bare bands' conductivity masses, averaged over each edge's carriers at 300 K", "program": "The DFT code and BoltzTraP2 26.3.1", "known_error": "In our tests against HSE06 with spin–orbit coupling, r²SCAN's mean masses were 8% off for the electrons of 12 semiconductors and 13% off for the holes of nine, which were mostly too light."}, "notes": ["A carrier's mass is the harmonic mean over directions.", "The distance to the next band is the least at one k-point, among the states within 0.1 eV of the edge.", "Coordinates of k are in the reciprocal axes of the conventional cell.", "The remaining notes are on the crystal's structure and ground state.", "The gap in r²SCAN+rVV10 is typically 20 to 30% too narrow, by our tests."], "caution": "The crystal's structure or ground state is in some doubt; see the notes after the results.", "structure": {"cell": {"a": 9.501, "b": 3.68, "c": 13.216}, "sites": [["In", "4c", 0.1467, 0.25, 0.0414], ["As", "4c", 0.0479, 0.25, 0.634], ["S", "4c", 0.0011, 0.25, 0.8794], ["S", "4c", 0.1583, 0.25, 0.4807], ["S", "4c", 0.3162, 0.25, 0.2001]], "relaxed_in": "r²SCAN+rVV10", "starting_structure": "a guess, made by putting other elements into another crystal's structure, and relaxing or resizing it with learned potentials"}, "values": {"electron_mass_mₑ": 0.45, "electron_masses_by_direction_mₑ": {"along b": 0.18, "along c": 1.7, "along a": 2.4}, "electron_density_of_states_mass_mₑ": 1.2, "effective_density_of_conduction_states_at_300_K_per_cm3": 3.2e+19, "conduction_bottom_at": "near k = (0.22, 0, 0)", "distance_to_the_next_conduction_band_eV": 0.05, "hole_mass_mₑ": 1.3, "hole_masses_by_direction_mₑ": {"along b": 0.66, "along a": 1.5, "along c": 11}, "hole_density_of_states_mass_mₑ": 5.4, "effective_density_of_valence_states_at_300_K_per_cm3": 3.2e+20, "valence_top_at": "near k = (0.39, 0.09, 0)", "distance_to_the_next_valence_band_eV": 0.0}, "ground_state": {"method": "r²SCAN+rVV10", "program": "dft", "energy_above_hull_meV_per_atom": 43, "magnetic_order": "none"}, "notes_on_the_results": {"notes": ["The remaining notes are on the crystal's structure and ground state.", "Learned potentials relaxed some other structures of this formula and put them higher, and DFT didn't calculate them, so one may still be lower."]}, "run_times": {"this_property": ["r²SCAN+rVV10 single point with band energies, 6 runs (20 atoms, 20 k-points): from 10 s (bands at 36 k-points) to 48 s (bands at 320 k-points) on 16 vCPUs, summing to 2.5 min.", "r²SCAN+rVV10 single point with band energies (20 atoms, 20 k-points, bands at 2 k-points): 17 s on 4 vCPUs (AMD EPYC).", "BoltzTraP2, band interpolation and Boltzmann transport (20 atoms, 10 bands, 667 irreducible k-points): 15 s on 4 vCPUs (AMD EPYC).", "Together these used 42 vCPU-minutes."]}}